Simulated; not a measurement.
{"formula": "Cm(CO3)F", "space_group": "P-62m", "property": "altermagnetism and spin splitting", "method": {"name": "r²SCAN", "program": "dft", "known_error": "Its classing of a given order agreed with a second analysis for all 137 antiferromagnets in our tests, so it is as sure as the calculated order and structure."}, "notes": ["The values leave out spin–orbit coupling.", "The remaining notes are on the crystal's structure and ground state.", "Nearly all the compounds of Cm from which the hull is built are copies of like elements' compounds, so a missing competing phase is likelier than usual.", "The gap in r²SCAN is typically 20 to 30% too narrow, by our tests.", "With spin–orbit coupling a gap in r²SCAN is usually too narrow, so it needn't be nearer the real one than the gap without.", "r²SCAN can choose the wrong magnetic order, or give one to a crystal that really has none."], "caution": "The crystal's structure or ground state is in some doubt; see the notes after the results.", "structure": {"cell": {"a": 7.102, "c": 4.84}, "sites": [["Cm", "3f", 0.3249, 0, 0], ["C", "3g", 0.6045, 0, 0.5], ["O", "3g", 0.4225, 0, 0.5], ["O", "6i", 0.6901, 0, 0.268], ["F", "1a", 0, 0, 0], ["F", "2c", "1/3", "2/3", 0]], "relaxed_in": "r²SCAN", "starting_structure": "a guess, made by putting other elements into another crystal's structure, with its cell estimated from like compounds, by learned potentials and a fit to DFT's volumes"}, "values": {"is_altermagnet": false, "largest_spin_moment_within_a_sphere_μB": 6.42}, "ground_state": {"method": "r²SCAN", "program": "dft", "energy_above_hull_meV_per_atom": 0, "magnetic_order": "antiferromagnetic"}, "notes_on_the_results": {"notes": ["In the calculated order, spins are parallel out to 4.15 Å, and opposed in all of the Cm–Cm pairs at 4.84 Å and in all at 6.28 Å. The real crystal's pattern can be another.", "It isn't an altermagnet, since a translation takes one spin's atoms to the other's, which makes the two spins' bands the same at every k-point. None of the orders that were searched is one.", "The remaining notes are on the crystal's structure and ground state.", "The ground state's band edges weren't searched for again with spin–orbit coupling, so its gap with that may be too wide."]}}